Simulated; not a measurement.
{"subject": "Diffusion of C along the (20-21)[1-210] symmetric tilt boundary of Ru (hcp)", "series": ["Solutes and the host's own atoms diffusing along the (20-21)[1-210] symmetric tilt boundary of Ru (hcp), in which the moving element changes", "Diffusion of C along grain boundaries of Ru (hcp), in which the boundary changes", "Diffusion of C along the (20-21)[1-210] symmetric tilt boundary of metals, in which the host changes"], "method": "Plane-wave PAW r²SCAN, at a cutoff of 450 eV, with no spin–orbit coupling, zero-point energy, tunnelling or entropy. The periodic cell has 132 sites and one defect, 8.1 Å from its images. Its size is fixed, as are the atoms at its second boundary, 12.5 Å away. The perfect crystal's cell has 96 sites, and meshes that are about as dense. A learned potential proposed the defect's forms and the hops between them, some of several atoms at once, within about 4.5 Å of the boundary. An optimiser of ours then relaxed on r²SCAN's forces the forms that might be lowest, and the forms and saddles of the lowest routes, aiming at 0.03 eV/Å, on 5 k-points and with a Gaussian smearing of 0.25 eV. Those runs had no spin. For some lesser hop it found only a path that stays under the route's top, and no saddle. Hops in which atoms pass from site to site in a ring round the cell were left out. Each relaxed hop was traced from end to end, in steps that move no atom by more than about 1 Å, so a short one may have no points but its ends and its top. No frequencies were calculated. Each energy is a single point on 33 k-points, with a search for lower electronic states, extrapolated from a smearing of 0.15 eV. There the program solves a few k-points and interpolates to the rest, and the search's trials take a coarser mesh. The other methods are such single points on r²SCAN's deciding structures, on 33 k-points, scaled to their own volume of Ru: PBEsol (390 eV, lengths × 0.9954) and RPBE (390 eV, lengths × 1.0116). Lengths, charges and moments are r²SCAN's. A route is a chain of hops that carries C on without end, at least partly along the named direction, and its migration barrier is its highest point over that defect's lowest form. Each activation energy counts from the lowest state in its own cell, so where the boundary binds the mover it can have a higher one than the crystal and still carry more. An activation energy adds the cost of forming that defect from the lowest state of C in the same cell, with the host's atoms taken from or given to the perfect crystal. C was made to travel only as an interstitial.", "known_errors": "In random cases without a gap, a second search, twice as hard and on another potential, changed the easiest direction's value by 0.03 eV on average (2% of the mean value), and by over 0.1 eV in 4 of 32, and the other direction's by 0.02 eV on average (1% of the mean value), and by over 0.1 eV in 3 of 32. In tests, mostly of metals' grain boundaries, a new search in a cell of about twice the area changed the easiest direction's value by 0.15 eV on average (8% of the mean value), and by over 0.1 eV in 7 of 12, and the other direction's by 0.13 eV on average (6% of the mean value), and by over 0.1 eV in 3 of 11. One ordered boundary or interface at 0 K isn't a real one, which is more disordered and has many routes.", "lab_check": "This sort missed its lab check, of activation energies in metals. Differences between guests in one metal were off by 0.41 eV, or 148% of their measured size. Differences between metals' self-diffusion were off by 0.50 eV, or 54% of their measured size. Most guests' measurements are of the triple product, which includes segregation, and were compared with the route's top over the guest in the perfect crystal. The median of three of our higher-energy boundaries stood for a polycrystal. Each was taken in its easiest direction, though a real polycrystal needs the harder ones too.", "clean_boundary": {"method": "r²SCAN", "crystal": "hcp", "disorientation_deg": 30.73, "energy_J_m2": 1.03, "excess_volume_A": 0.12, "work_of_separation_J_m2": 5.5, "roomiest_hole_radius_A": 2.03, "roomiest_hole_radius_in_the_bulk_A": 1.89, "repeat_in_coincidence_cells": 1, "found_by": "A search of 1,447 trials on interatomic potentials, ranked by the learned PET-MAD, varied the grains' slide, the boundary's number of atoms and its repeat, at the crystal's composition. r²SCAN relaxed the lowest candidates, and this is the lowest of those that ended soundly, or the simplest that ties with it."}, "in_the_perfect_crystal": [{"defect": "C on a site", "searched": {"PET-MAD": {"starts": 5, "forms": 1}, "r²SCAN": {"forms": 1}}, "forms": [{"form": "A", "C": {"neighbours_A": {"Ru": [1.97, 1.97, 1.98, 1.98, 2.21]}, "next_atom_beyond_those_A": 3.15, "Voronoi_volume_A3": 11.5, "from_the_nearest_Ru_site_A": 1.59, "Bader_charge_e": -0.76}, "over_the_lowest_form_eV": {"r²SCAN": 0.0}}], "lowest_form_over_the_lowest_state_of_C_here_eV": {"r²SCAN": 1.9, "PBEsol": 2.12, "RPBE": 1.84}}, {"defect": "C as an interstitial", "searched": {"PET-MAD": {"starts": 23, "forms": 2, "paths": 15}, "r²SCAN": {"forms": 1, "paths": 1, "further_tops_looked_at": 1}}, "forms": [{"form": "A", "C": {"neighbours_A": {"Ru": [2.0, 2.0, 2.0, 2.0, 2.0, 2.0]}, "next_atom_beyond_those_A": 3.34, "Voronoi_volume_A3": 8.0, "Bader_charge_e": -0.9}, "over_the_lowest_form_eV": {"r²SCAN": 0.0}}], "lowest_form_over_the_lowest_state_of_C_here_eV": {"r²SCAN": 0.0, "PBEsol": 0.0, "RPBE": 0.0}, "main_hops": [{"hop": 1, "between_forms": ["A", "A"], "atoms_that_move_A": [["C", 2.13]], "C_at_the_top": {"neighbours_A": {"Ru": [1.83, 1.83, 1.83]}, "next_atom_beyond_those_A": 2.65, "Voronoi_volume_A3": 9.3, "Bader_charge_e": -0.63}, "top_over_its_two_ends_eV": {"r²SCAN": [1.46, 1.46]}, "top_over_the_lowest_form_eV": {"r²SCAN": 1.46}}], "lowest_route_in_any_direction": {"hops_in_a_repeat": 2, "repeat_A": 4.26, "highest_hop": 1, "migration_barrier_eV": {"r²SCAN": 1.46, "PBEsol": 1.58, "RPBE": 1.39}}}], "at_the_boundary": [{"defect": "C on a site", "searched": {"PET-MAD": {"starts": 25, "forms": 9}, "r²SCAN": {"forms": 2}}, "forms": [{"form": "A", "C": {"height_A": 1.88, "neighbours_A": {"Ru": [1.99, 2.13, 2.13, 2.14, 2.15]}, "next_atom_beyond_those_A": 2.84, "Voronoi_volume_A3": 10.2, "from_the_nearest_Ru_site_A": 0.74, "Bader_charge_e": -0.75}, "host_atoms_well_off_their_sites": 1, "over_the_lowest_form_eV": {"r²SCAN": 0.0}}, {"form": "B", "C": {"height_A": 1.75, "neighbours_A": {"Ru": [1.93, 2.08, 2.09, 2.13, 2.14]}, "next_atom_beyond_those_A": 2.87, "Voronoi_volume_A3": 10.1, "from_the_nearest_Ru_site_A": 0.85, "Bader_charge_e": -0.77}, "host_atoms_well_off_their_sites": 1, "over_the_lowest_form_eV": {"r²SCAN": 0.12}}], "lowest_form_over_the_lowest_state_of_C_here_eV": {"r²SCAN": 1.49, "PBEsol": 1.58, "RPBE": 1.46}}, {"defect": "C as an interstitial", "searched": {"PET-MAD": {"starts": 76, "forms": 22, "paths": 112}, "r²SCAN": {"forms": 8, "paths": 7, "further_tops_looked_at": 5}}, "forms": [{"form": "A", "C": {"height_A": 0.0, "neighbours_A": {"Ru": [2.05, 2.05, 2.05, 2.05, 2.06, 2.06, 2.58]}, "next_atom_beyond_those_A": 3.36, "Voronoi_volume_A3": 8.8, "Bader_charge_e": -0.86}, "over_the_lowest_form_eV": {"r²SCAN": 0.0}}, {"form": "B", "C": {"height_A": 0.0, "neighbours_A": {"Ru": [2.03, 2.04, 2.04, 2.04, 2.05, 2.05]}, "next_atom_beyond_those_A": 3.37, "Voronoi_volume_A3": 9.2, "Bader_charge_e": -0.84}, "over_the_lowest_form_eV": {"r²SCAN": 0.2}}, {"form": "C", "C": {"height_A": 3.41, "neighbours_A": {"Ru": [1.99, 2.0, 2.0, 2.0, 2.01, 2.02]}, "next_atom_beyond_those_A": 3.32, "Voronoi_volume_A3": 8.1, "Bader_charge_e": -0.9}, "over_the_lowest_form_eV": {"r²SCAN": 1.16}}, {"form": "D", "C": {"height_A": 3.98, "neighbours_A": {"Ru": [1.99, 1.99, 2.0, 2.0, 2.0, 2.02]}, "next_atom_beyond_those_A": 3.31, "Voronoi_volume_A3": 8.0, "Bader_charge_e": -0.89}, "over_the_lowest_form_eV": {"r²SCAN": 1.25}}, {"form": "E", "C": {"height_A": 2.88, "neighbours_A": {"Ru": [1.99, 1.99, 1.99, 2.01, 2.02, 2.02]}, "next_atom_beyond_those_A": 3.32, "Voronoi_volume_A3": 8.1, "Bader_charge_e": -0.89}, "over_the_lowest_form_eV": {"r²SCAN": 1.29}}, {"form": "F", "C": {"height_A": 1.78, "neighbours_A": {"Ru": [1.96, 1.96, 1.97, 2.02, 2.03, 2.03]}, "next_atom_beyond_those_A": 3.3, "Voronoi_volume_A3": 8.0, "Bader_charge_e": -0.87}, "over_the_lowest_form_eV": {"r²SCAN": 1.38}}], "lowest_form_over_the_lowest_state_of_C_here_eV": {"r²SCAN": 0.0, "PBEsol": 0.0, "RPBE": 0.0}, "main_hops": [{"hop": 1, "between_forms": ["A", "B"], "atoms_that_move_A": [["C", 1.58]], "C_at_the_top": {"height_A": 0.0, "neighbours_A": {"Ru": [1.93, 1.93, 1.94, 1.95]}, "next_atom_beyond_those_A": 2.62, "Voronoi_volume_A3": 9.3, "Bader_charge_e": -0.79}, "top_over_its_two_ends_eV": {"r²SCAN": [0.89, 0.69]}, "top_over_the_lowest_form_eV": {"r²SCAN": 0.89}}, {"hop": 2, "between_forms": ["A", "F"], "atoms_that_move_A": [["C", 2.53]], "C_at_the_top": {"height_A": 0.89, "neighbours_A": {"Ru": [1.81, 1.87, 1.87]}, "next_atom_beyond_those_A": 2.46, "Voronoi_volume_A3": 9.6, "Bader_charge_e": -0.67}, "top_over_its_two_ends_eV": {"r²SCAN": [2.34, 0.96]}, "top_over_the_lowest_form_eV": {"r²SCAN": 2.34}}, {"hop": 3, "between_forms": ["C", "E"], "atoms_that_move_A": [["C", 2.02]], "C_at_the_top": {"height_A": 3.14, "neighbours_A": {"Ru": [1.84, 1.85, 1.85]}, "next_atom_beyond_those_A": 2.58, "Voronoi_volume_A3": 9.4, "Bader_charge_e": -0.64}, "top_over_its_two_ends_eV": {"r²SCAN": [1.2, 1.07]}, "top_over_the_lowest_form_eV": {"r²SCAN": 2.36}}, {"hop": 4, "between_forms": ["F", "D"], "atoms_that_move_A": [["C", 2.69]], "C_at_the_top": {"height_A": 3.11, "neighbours_A": {"Ru": [1.83, 1.85, 1.86, 2.16]}, "next_atom_beyond_those_A": 2.58, "Voronoi_volume_A3": 9.2, "Bader_charge_e": -0.69}, "top_over_its_two_ends_eV": {"r²SCAN": [1.15, 1.29]}, "top_over_the_lowest_form_eV": {"r²SCAN": 2.54}}, {"hop": 5, "between_forms": ["C", "D"], "atoms_that_move_A": [["C", 2.15]], "C_at_the_top": {"height_A": 3.63, "neighbours_A": {"Ru": [1.83, 1.84, 1.84]}, "next_atom_beyond_those_A": 2.61, "Voronoi_volume_A3": 9.3, "Bader_charge_e": -0.63}, "top_over_its_two_ends_eV": {"r²SCAN": [1.4, 1.31]}, "top_over_the_lowest_form_eV": {"r²SCAN": 2.56}}], "lowest_route_along_[1-210]": {"hops_in_a_repeat": 2, "repeat_A": {"[1-210]": 2.7, "[10-1-4]": 0.0}, "highest_hop": 1, "migration_barrier_eV": {"r²SCAN": 0.89, "PBEsol": 0.97, "RPBE": 0.84}}, "lowest_route_along_[10-1-4]": {"hops_in_a_repeat": 8, "repeat_A": {"[1-210]": 4.06, "[10-1-4]": 8.84}, "highest_hop": 5, "migration_barrier_eV": {"r²SCAN": 2.56, "PBEsol": 2.76, "RPBE": 2.4}}}], "result": {"in the perfect crystal": {"carried_in_r²SCAN_by": "C as an interstitial", "activation_energy_eV": {"r²SCAN": 1.46, "PBEsol": 1.58, "RPBE": 1.39}}, "along [1-210]": {"carried_in_r²SCAN_by": "C as an interstitial", "activation_energy_eV": {"r²SCAN": 0.89, "PBEsol": 0.97, "RPBE": 0.84}}, "along [10-1-4]": {"carried_in_r²SCAN_by": "C as an interstitial", "activation_energy_eV": {"r²SCAN": 2.56, "PBEsol": 2.76, "RPBE": 2.4}}, "segregation_energy_eV_negative_if_bound": {"r²SCAN": -1.26, "PBEsol": -1.34, "RPBE": -1.15}, "easiest_top_over_the_lowest_state_in_the_perfect_crystal_eV": {"r²SCAN": -0.37, "PBEsol": -0.37, "RPBE": -0.31}, "easiest_direction_less_the_perfect_crystal_eV": {"r²SCAN": -0.56, "PBEsol": -0.61, "RPBE": -0.56}, "agreement": "The methods agree on the sign. In r²SCAN, PBEsol and RPBE the activation energy is lower along the boundary. They span 0.05 eV, or 8% of the largest.", "with_the_segregation_energy_counted": {"about": "That difference plus the segregation energy is the change in the activation energy of the flux of C, while it's dilute and in equilibrium with the perfect crystal. A strongly bound one soon fills its sites, and then gains less.", "easiest_direction_less_the_perfect_crystal_eV": {"r²SCAN": -1.82, "PBEsol": -1.95, "RPBE": -1.7}, "agreement": "The methods agree on the sign. In r²SCAN, PBEsol and RPBE that flux has a lower activation energy along the boundary. They span 0.25 eV, or 13% of the largest."}, "log10_rates": {"about": "The common logarithm of (kT/h) exp(−E/kT), per second, with that activation energy as E. The prefactor is assumed, and entropies and correlation are left out, so it may be off by a few powers of ten.", "at_100_C": {"easiest direction": {"r²SCAN": 0.9, "PBEsol": -0.2, "RPBE": 1.5, "spread": 1.7}, "perfect crystal": {"r²SCAN": -6.8, "PBEsol": -8.4, "RPBE": -5.9, "spread": 2.5}}, "at_400_C": {"easiest direction": {"r²SCAN": 6.5, "PBEsol": 5.9, "RPBE": 6.9, "spread": 1.0}, "perfect crystal": {"r²SCAN": 2.2, "PBEsol": 1.3, "RPBE": 2.7, "spread": 1.4}}}}, "structures": {"of": "C as an interstitial, at the boundary, relaxed in r²SCAN", "cell_A": [[8.1123, 0.0, 0.0], [-4.0562, 8.8405, 0.0], [0.0, 0.0, 25.0707]], "boundary_at_z_A": 12.54, "symbols": "Ru Ru Ru Ru Ru Ru Ru Ru Ru Ru Ru Ru Ru Ru Ru Ru Ru Ru Ru Ru Ru Ru Ru Ru Ru Ru Ru Ru Ru Ru Ru Ru Ru Ru Ru Ru Ru Ru Ru Ru Ru Ru Ru Ru Ru Ru Ru Ru Ru Ru Ru Ru Ru Ru Ru Ru Ru Ru Ru Ru Ru Ru Ru Ru Ru Ru Ru Ru Ru Ru Ru Ru Ru Ru Ru Ru Ru Ru Ru Ru Ru Ru Ru Ru Ru Ru Ru Ru Ru Ru Ru Ru Ru Ru Ru Ru Ru Ru Ru Ru Ru Ru Ru Ru Ru Ru Ru Ru Ru Ru Ru Ru Ru Ru Ru Ru Ru Ru Ru Ru Ru Ru Ru Ru Ru Ru Ru Ru Ru Ru Ru Ru C", "lowest_form_A": [[1.35, 8.22, 0.0], [1.35, 1.65, 0.0], [1.35, 4.11, 1.18], [0.0, 6.35, 1.33], [0.0, 6.35, 23.74], [1.35, 4.11, 23.9], [4.06, 8.22, 0.0], [4.06, 1.65, 0.0], [4.06, 4.11, 1.18], [2.7, 6.35, 1.33], [2.7, 6.35, 23.74], [4.06, 4.11, 23.9], [6.76, 8.22, 0.0], [6.76, 1.65, 0.0], [6.76, 4.11, 1.18], [5.41, 6.35, 1.33], [5.41, 6.35, 23.74], [6.76, 4.11, 23.9], [1.35, 0.0, 2.2], [0.0, 2.25, 2.36], [-0.0, 4.71, 3.38], [1.35, 6.99, 3.51], [-0.0, 0.61, 4.47], [1.35, 2.86, 4.65], [1.35, 5.35, 5.61], [0.0, 7.61, 5.79], [1.35, 1.23, 6.72], [0.0, 3.48, 6.9], [-0.0, 5.97, 7.86], [1.35, 8.22, 8.03], [-0.0, 1.84, 8.99], [1.36, 4.12, 9.13], [1.37, 6.6, 10.13], [-0.0, 8.83, 10.32], [1.38, 2.46, 11.19], [-0.0, 4.77, 11.28], [-0.0, 0.57, 12.54], [-0.01, 7.13, 12.54], [-0.0, 4.77, 13.79], [1.38, 2.46, 13.88], [-0.0, 8.83, 14.75], [1.37, 6.6, 14.94], [1.36, 4.12, 15.94], [-0.0, 1.84, 16.08], [1.35, 8.22, 17.04], [-0.0, 5.97, 17.21], [0.0, 3.48, 18.17], [1.35, 1.23, 18.35], [0.0, 7.61, 19.28], [1.35, 5.35, 19.46], [1.35, 2.86, 20.42], [-0.0, 0.61, 20.6], [1.35, 6.99, 21.56], [-0.0, 4.71, 21.69], [-0.0, 2.24, 22.71], [1.35, 0.0, 22.87], [4.05, 0.0, 2.2], [2.7, 2.24, 2.36], [2.7, 4.71, 3.38], [4.06, 6.99, 3.51], [2.7, 0.61, 4.47], [4.06, 2.86, 4.65], [4.05, 5.35, 5.6], [2.7, 7.61, 5.79], [4.05, 1.23, 6.71], [2.71, 3.49, 6.9], [2.7, 5.97, 7.86], [4.06, 8.23, 8.04], [2.71, 1.84, 8.98], [4.05, 4.12, 9.13], [4.05, 6.59, 10.16], [2.7, 8.83, 10.31], [4.05, 2.48, 11.2], [2.72, 4.74, 11.35], [2.72, 0.58, 12.54], [2.7, 7.18, 12.54], [2.72, 4.74, 13.72], [4.05, 2.48, 13.88], [2.7, 8.83, 14.76], [4.05, 6.59, 14.91], [4.05, 4.12, 15.94], [2.71, 1.84, 16.09], [4.05, 8.23, 17.03], [2.7, 5.98, 17.21], [2.7, 3.49, 18.17], [4.05, 1.23, 18.36], [2.7, 7.61, 19.28], [4.05, 5.35, 19.47], [4.06, 2.86, 20.42], [2.7, 0.61, 20.6], [4.06, 6.99, 21.56], [2.7, 4.71, 21.69], [2.7, 2.24, 22.71], [4.05, 0.0, 22.87], [6.76, 0.0, 2.2], [5.41, 2.24, 2.36], [5.41, 4.71, 3.38], [6.76, 6.99, 3.51], [5.4, 0.61, 4.47], [6.76, 2.86, 4.65], [6.76, 5.35, 5.61], [5.41, 7.61, 5.79], [6.76, 1.23, 6.72], [5.41, 3.49, 6.9], [5.4, 5.97, 7.86], [6.76, 8.22, 8.03], [5.39, 1.84, 8.98], [6.75, 4.12, 9.13], [6.74, 6.6, 10.13], [5.41, 8.83, 10.31], [6.72, 2.46, 11.19], [5.39, 4.74, 11.35], [5.38, 0.58, 12.54], [5.41, 7.18, 12.54], [5.39, 4.74, 13.72], [6.72, 2.46, 13.88], [5.41, 8.83, 14.76], [6.74, 6.6, 14.94], [6.75, 4.12, 15.94], [5.39, 1.84, 16.09], [6.76, 8.22, 17.04], [5.4, 5.97, 17.21], [5.41, 3.49, 18.17], [6.76, 1.23, 18.35], [5.41, 7.61, 19.28], [6.76, 5.35, 19.46], [6.76, 2.86, 20.42], [5.41, 0.61, 20.6], [6.76, 6.99, 21.56], [5.41, 4.71, 21.69], [5.41, 2.24, 22.71], [6.76, 0.0, 22.87], [-0.0, 3.14, 12.53]], "top_of_the_easiest_route_A": [[1.35, 8.22, 0.0], [1.35, 1.65, 0.0], [1.35, 4.11, 1.18], [0.0, 6.35, 1.33], [0.0, 6.35, 23.74], [1.35, 4.11, 23.9], [4.06, 8.22, 0.0], [4.06, 1.65, 0.0], [4.06, 4.11, 1.18], [2.7, 6.35, 1.33], [2.7, 6.35, 23.74], [4.06, 4.11, 23.9], [6.76, 8.22, 0.0], [6.76, 1.65, 0.0], [6.76, 4.11, 1.18], [5.41, 6.35, 1.33], [5.41, 6.35, 23.74], [6.76, 4.11, 23.9], [1.35, 0.0, 2.2], [0.0, 2.25, 2.36], [-0.0, 4.71, 3.38], [1.35, 6.99, 3.51], [-0.0, 0.61, 4.47], [1.35, 2.86, 4.65], [1.35, 5.35, 5.6], [0.0, 7.61, 5.79], [1.35, 1.23, 6.72], [-0.0, 3.48, 6.9], [-0.0, 5.98, 7.85], [1.35, 8.23, 8.02], [0.0, 1.84, 8.99], [1.36, 4.13, 9.11], [1.36, 6.61, 10.12], [0.0, 8.83, 10.32], [1.38, 2.4, 11.14], [-0.03, 4.8, 11.23], [-0.02, 0.58, 12.54], [0.0, 7.15, 12.54], [-0.02, 4.8, 13.84], [1.39, 2.4, 13.93], [0.0, 8.83, 14.75], [1.37, 6.61, 14.95], [1.36, 4.13, 15.96], [0.0, 1.84, 16.08], [1.35, 8.23, 17.05], [-0.0, 5.98, 17.22], [-0.0, 3.49, 18.17], [1.35, 1.23, 18.36], [0.0, 7.61, 19.28], [1.35, 5.35, 19.47], [1.35, 2.86, 20.42], [-0.0, 0.61, 20.6], [1.35, 6.99, 21.56], [-0.0, 4.71, 21.69], [0.0, 2.25, 22.71], [1.35, 0.0, 22.87], [4.05, 0.0, 2.2], [2.7, 2.24, 2.36], [2.7, 4.71, 3.38], [4.06, 6.99, 3.51], [2.7, 0.61, 4.47], [4.06, 2.86, 4.64], [4.05, 5.35, 5.6], [2.7, 7.61, 5.79], [4.05, 1.23, 6.71], [2.71, 3.49, 6.89], [2.7, 5.98, 7.85], [4.05, 8.23, 8.04], [2.72, 1.84, 8.97], [4.05, 4.12, 9.13], [4.04, 6.58, 10.16], [2.7, 8.83, 10.32], [4.06, 2.48, 11.19], [2.7, 4.73, 11.34], [2.74, 0.57, 12.54], [2.7, 7.18, 12.54], [2.7, 4.73, 13.73], [4.07, 2.48, 13.88], [2.7, 8.83, 14.75], [4.04, 6.58, 14.91], [4.05, 4.12, 15.94], [2.72, 1.84, 16.1], [4.05, 8.23, 17.03], [2.7, 5.98, 17.22], [2.71, 3.49, 18.18], [4.06, 1.23, 18.36], [2.7, 7.61, 19.28], [4.05, 5.35, 19.47], [4.06, 2.86, 20.43], [2.7, 0.61, 20.6], [4.06, 6.99, 21.56], [2.7, 4.71, 21.69], [2.7, 2.25, 22.71], [4.05, 0.0, 22.87], [6.76, 0.0, 2.2], [5.41, 2.24, 2.36], [5.41, 4.71, 3.38], [6.76, 6.99, 3.51], [5.41, 0.61, 4.47], [6.76, 2.86, 4.65], [6.76, 5.35, 5.61], [5.41, 7.61, 5.79], [6.76, 1.23, 6.71], [5.4, 3.49, 6.89], [5.4, 5.97, 7.86], [6.76, 8.22, 8.03], [5.41, 1.84, 9.0], [6.75, 4.12, 9.13], [6.72, 6.63, 10.12], [5.4, 8.81, 10.31], [6.75, 2.47, 11.19], [5.4, 4.72, 11.35], [5.4, 0.6, 12.54], [5.4, 7.18, 12.53], [5.4, 4.73, 13.72], [6.75, 2.47, 13.88], [5.4, 8.81, 14.76], [6.72, 6.63, 14.95], [6.75, 4.12, 15.94], [5.41, 1.84, 16.07], [6.76, 8.22, 17.04], [5.4, 5.97, 17.22], [5.4, 3.49, 18.18], [6.76, 1.23, 18.36], [5.41, 7.61, 19.28], [6.76, 5.35, 19.46], [6.76, 2.86, 20.42], [5.41, 0.61, 20.6], [6.76, 6.99, 21.56], [5.41, 4.71, 21.69], [5.41, 2.24, 22.71], [6.76, 0.0, 22.87], [0.68, 3.56, 12.54]]}, "run_times": ["search for forms and paths on the learned potential PET-MAD, 12 runs (96 to 133 atoms): 1 to 330 s each on 8 vCPUs (AMD EPYC, AMD EPYC 9755, Intel Xeon).", "search for forms and paths on the learned potential PET-MAD, 2 runs (132 to 133 atoms): 26 to 804 s each on 16 vCPUs (AMD EPYC 9755, Intel Xeon).", "r²SCAN relaxations of forms, paths and saddles in the DFT code, 24 runs (96 to 133 atoms): 261 to 5,096 s each on 8 vCPUs (AMD EPYC, Intel Xeon).", "force constants on the learned potential PET-MAD, from which DFT's optimiser starts (132 atoms): 55 s on 8 vCPUs (AMD EPYC 9755).", "r²SCAN relaxations of forms, paths and saddles in the DFT code (132 atoms): 12 s on one H100.", "r²SCAN single point, with a search for lower electronic states, in the DFT code, 13 runs (132 to 133 atoms): 44 to 56 s each on one H100.", "PBEsol stresses of the perfect crystal, for its lattice, in the DFT code (2 atoms): 13 s on 16 vCPUs (AMD EPYC).", "PBEsol single point, with a search for lower electronic states, in the DFT code, 7 runs (132 to 133 atoms): 21 to 28 s each on one H100.", "RPBE stresses of the perfect crystal, for its lattice, in the DFT code (2 atoms): 13 s on 16 vCPUs (AMD EPYC).", "RPBE single point, with a search for lower electronic states, in the DFT code, 7 runs (132 to 133 atoms): 22 to 31 s each on one H100.", "r²SCAN single point, with a search for lower electronic states, in the DFT code (132 atoms): 42 s on one H200.", "r²SCAN single point, with a search for lower electronic states, in the DFT code, 4 runs (96 to 97 atoms): 676 to 835 s each on 8 vCPUs (AMD EPYC).", "PBEsol single point, with a search for lower electronic states, in the DFT code, 4 runs (96 to 97 atoms): 264 to 1,004 s each on 8 vCPUs (AMD EPYC, Intel Xeon).", "RPBE single point, with a search for lower electronic states, in the DFT code, 4 runs (96 to 97 atoms): 291 to 504 s each on 8 vCPUs (AMD EPYC, Intel Xeon)."]}